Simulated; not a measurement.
{"property": "segregation of a dopant, solute or vacancy to a planar fault", "host": "C", "host_structure": "diamond-cubic", "fault": "intrinsic stacking fault on (1 1 1)", "guest": "Te on a site of C, neutral", "series": ["Guests on sites of C at the intrinsic stacking fault on (1 1 1) in diamond-cubic C"], "definition": "A segregation energy is that of the cell with the guest at a site, less that with it at the reference, 10.6 Å from the fault's middle. A negative one means that the fault binds the guest. The record is for this charge alone, which needn't be the stable one.", "method": "r²SCAN in VASP 6.6.1, with plane waves and PAW, in a fixed periodic cell of 264 sites, in which the faults lie 23 Å apart and the guest 8.7 Å from its images. The learned potential PET-MAD, which knows no charge, relaxed 24 starts, with the guest or its neighbours pushed off each site. r²SCAN relaxed every atom, from each ideal site, and from six pushes of the guest or a neighbour, shaken and without symmetry. It took the PAW files C and Te_GW, and our own optimiser moved the atoms. Any Bader charges are critic2's, on VASP's grid, and any moments are within the PAW spheres. The plane waves had a cutoff of 500 eV, with Gaussian smearing of 0.01 eV, and energies are taken to zero width. The k-mesh was 3×3×1, shifted off Γ. Each final structure was run with and without spin, unless it had closed shells and a gap of over 0.4 eV, and the lower state kept. HSE06 and PBEsol repeated the main sites as single points on r²SCAN's structures, at 500 and 500 eV. The structures were scaled by 0.998 for PBEsol, which brings the pure host to that functional's own volume. HSE06 began from r²SCAN's spin, at the one k-point (¼, ¼, ¼) and with a coarser grid for the orbitals, and its energies add r²SCAN's change from those to its own mesh and grid. There is no spin–orbit coupling, and no vibration or temperature. Neighbours are listed out to 1.88 Å, or to 1.22 times the nearest one's distance if that is more. The clean fault's and the perfect crystal's values are from smaller cells, with their own meshes and cutoffs.", "known_errors": "No segregation energy has been checked against a measurement. Wider or longer cells moved ten guests' energies by 0.003 eV (3%) on average, and at most by 0.019. A search with about three times the starts, and harder shakes, changed one of 32 cases drawn at random by over 0.01 eV: an interstitial H, by 0.08. None of those guests had a lone pair. Any checks and tests that are quoted were made in another program, our DFT code, on like cells. On 33 cases in semiconductors, the two programs' segregation energies differed on average by 0.005 eV (2%) in r²SCAN and 0.004 (2%) in HSE06, and at most by 0.04 of 1.5 eV.", "doubts": ["Some of these results are doubtful; see the notes after them."], "sites": [{"height_ang": -0.26, "r2SCAN": {"without_the_guest": {"stacking": "hexagonal", "neighbours_ang": "3 C at 1.545, 1 C at 1.564"}, "neighbours_ang": "2 C at 1.907, 1 C at 1.946, 1 C at 2.067", "move_off_the_site_ang": 0.15, "bader_charge_e": 1.7, "gap_on_a_mesh_that_misses_the_band_edges_eV": 1.45}}, {"height_ang": -1.82, "r2SCAN": {"without_the_guest": {"stacking": "hexagonal", "neighbours_ang": "3 C at 1.543, 1 C at 1.564"}, "neighbours_ang": "1 C at 1.890, 2 C at 1.907, 1 C at 2.001", "move_off_the_site_ang": 0.31, "bader_charge_e": 1.7, "gap_on_a_mesh_that_misses_the_band_edges_eV": 0.97}}, {"height_ang": -2.34, "r2SCAN": {"without_the_guest": {"stacking": "cubic", "neighbours_ang": "4 C at 1.542"}, "neighbours_ang": "2 C at 1.903, 1 C at 1.946, 1 C at 2.052", "move_off_the_site_ang": 0.18, "bader_charge_e": 1.7, "gap_on_a_mesh_that_misses_the_band_edges_eV": 1.63}}, {"height_ang": -3.88, "r2SCAN": {"without_the_guest": {"stacking": "cubic", "neighbours_ang": "4 C at 1.541"}, "neighbours_ang": "3 C at 1.910, 1 C at 1.968", "move_off_the_site_ang": 0.25, "bader_charge_e": 1.7, "gap_on_a_mesh_that_misses_the_band_edges_eV": 0.74}}, {"height_ang": -10.05, "r2SCAN": {"without_the_guest": {"stacking": "cubic", "neighbours_ang": "4 C at 1.542"}, "neighbours_ang": "2 C at 1.921, 2 C at 1.935", "move_off_the_site_ang": 0.23, "bader_charge_e": 1.7, "gap_on_a_mesh_that_misses_the_band_edges_eV": 0.81}}, {"height_ang": 10.57, "role": "the reference", "stands_at_eV": 0.0, "r2SCAN": {"without_the_guest": {"stacking": "cubic", "neighbours_ang": "4 C at 1.542"}, "neighbours_ang": "2 C at 1.921, 2 C at 1.934", "move_off_the_site_ang": 0.23, "bader_charge_e": 1.7, "gap_on_a_mesh_that_misses_the_band_edges_eV": 0.79}}], "change_in_the_fault's_energy_for_each_percent_of_those_sites_mJ_per_m2": {"about": "It's an estimate for dilute guests spread at random, with no segregation. One part sums the energies on the 8 atomic planes of C nearest the fault, and is uncertain by about 1.2, from the reference alone. The other is from the fault's own stress, as each per cent changes the lattice by +1.11%, taken as alike along all axes.", "r2SCAN": -49.2, "its_parts": {"from_the_lattice": 64.3}}, "relaxation_volume_at_the_reference_from_the_cell's_pressure_r2SCAN_ang3": 18.8, "clean_fault_r2SCAN": {"energy_mJ_per_m2": 287, "expansion_along_the_normal_ang": 0.058, "volume_for_each_site_ang3": 5.66}, "perfect_crystal_r2SCAN": {"space_group": "Fd-3m (227)", "unstrained_cell_to_which_the_indices_refer": {"a_ang": 3.561, "b_ang": 3.561, "c_ang": 3.561, "alpha": 90.0, "beta": 90.0, "gamma": 90.0}, "bulk_modulus_at_fixed_shape_and_sites_GPa": 452, "unstrained_gap_on_its_own_denser_mesh_eV": 4.36}, "structures_r2SCAN": {"about": "The atoms are those nearest the guest, in Å from it, with z along the fault's normal.", "cell_ang": [[7.554, -4.361, 0.0], [0.0, 8.722, 0.0], [0.0, 0.0, 22.672]], "at_a_height_of_-0.26_ang": ["Te 0.000 0.000 0.000", "C -0.141 -1.830 0.519", "C -1.655 0.793 0.519", "C -0.142 -0.082 -1.939", "C 1.701 0.982 0.642", "C -0.182 -0.105 2.472", "C 1.256 2.205 -0.072", "C 2.538 -0.015 -0.071", "C 1.160 -2.316 -0.079", "C -1.426 2.163 -0.079", "C -0.138 -1.595 2.047", "C -1.451 0.678 2.047", "C 1.453 0.839 1.988", "C 1.166 0.673 -2.244", "C -1.390 -2.328 -0.091", "C -2.711 -0.041 -0.091", "C -0.116 -1.548 -2.251", "C -1.399 0.674 -2.251"], "at_the_reference": ["Te 0.000 0.000 0.000", "C -0.154 -1.765 -0.743", "C -1.605 0.751 -0.742", "C 1.472 0.852 -0.919", "C -0.269 -0.153 1.911", "C 2.468 -0.039 -0.210", "C 1.199 2.159 -0.210", "C 1.063 -0.855 2.072", "C -0.211 1.351 2.072", "C 1.124 -2.316 -0.142", "C -1.445 2.134 -0.142", "C 2.304 -0.086 1.399", "C 1.076 2.040 1.399", "C -1.510 -0.870 2.072", "C 1.204 0.696 -2.328", "C -1.428 -2.317 -0.140", "C -2.722 -0.076 -0.140", "C -0.135 -1.569 -2.250", "C -1.427 0.669 -2.250"]}, "notes_on_the_results": {"doubts": ["The lowest form found isn't the same at every site, so a lower one may have been missed at some."]}, "run_times": ["r²SCAN relaxation of the perfect crystal, in VASP (2 atoms): 87 s on 16 vCPUs (AMD EPYC).", "r²SCAN relaxation of a fault, with single points of it and of the perfect crystal, in VASP (22 atoms): 213 s on 32 vCPUs (AMD EPYC).", "a search of a guest's sites and forms on the learned potential PET-MAD (264 atoms): 477 s on 16 vCPUs (AMD EPYC).", "r²SCAN runs of the wide cell without a guest, in VASP, 2 runs (264 atoms): 710 to 15,160 s each on 32 vCPUs (AMD EPYC).", "r²SCAN relaxation and single point of a guest at one site, in VASP, 42 runs (264 atoms): 5,753 to 18,924 s each on 32 vCPUs (AMD EPYC, Intel Xeon).", "HSE06 single points on r²SCAN's structures, in VASP, 3 runs (264 atoms): 1,353 to 1,840 s each on 32 vCPUs (AMD EPYC, Intel Xeon).", "PBEsol search for the perfect crystal's volume, in VASP (2 atoms): 15 s on 16 vCPUs (AMD EPYC).", "PBEsol single points on r²SCAN's structures, in VASP, 3 runs (264 atoms): 560 to 633 s each on 32 vCPUs (AMD EPYC, Intel Xeon)."]}